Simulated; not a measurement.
{"reaction": "MoH2Cp2 + Si(OH)(NH2)3 → MoH(OSi(NH2)3)Cp2 + H2", "site": "Si(OH)(NH2)3 stands for a silanol on nitride. The surface is silicon nitride.", "what": "Exchange. It breaks Mo–H and H–O, and makes Mo–O and H–H.", "abbreviations": {"Cp": "cyclopentadienyl, C5H5"}, "about": "In area-selective deposition, unwanted growth often starts at a few sites or flaws of the surface that should stay bare. This is one first reaction at such a site, of a precursor, a fragment of one, an inhibitor, a co-reactant or a by-product. The second reactant is a small molecule that stands for one site of a surface, and its other groups only cap the bonds that would go on into the solid. It's free in the gas, so it lacks the solid's stiffness, crowding and neighbouring sites, and a cap that bends round and binds can set a value or a trend. Each molecule is taken as a monomer, though some dimerise, as many of Al's do. The entropies and rates are those of two free molecules, so they don't give a chance of sticking to a surface. The reaction was listed by rule, so the same pair may react faster in another way, and its molecules may never have been made. A complex may be held by a cap, and needn't be the lowest. Formulas show which atoms were joined at the start, and no multiple bonds.", "method": {"program": "PySCF 2.15.1, in Gaussian basis sets with density fitting. Elements beyond Kr have scalar-relativistic core potentials, and lighter ones no relativity.", "search": "The learned potential OrbMol-v2 searched each molecule's shapes, conformers and spins. It sought the path from random guesses with the bonds half made, and by drawing the free molecules together, and followed each saddle down on both sides. Isomers of one complex are taken to interconvert freely.", "structures": "The lowest few forms of each molecule and the lowest path's saddles were relaxed in ωB97X-D3(BJ), in def2-TZVP with def2-SVP on C and H. So were that path's intermediates, and the reactants' complex and the deepest one where the potential binds them by over 34 kJ/mol, in one whole spin. That functional also gave the harmonic vibrations (by finite differences), the dipoles, the Mayer bond orders and the Hirshfeld charges, whose free atoms are spherical, spin-restricted Hartree–Fock ones.", "energies": "Single points on those structures in def2-TZVPD, with no counterpoise correction. ωB97M-V is the main method, and each molecule has the spin that is lowest in it. Open shells are unrestricted, and so is a singlet saddle, pair's complex or molecule with a partly filled d shell, where ωB97X-D3(BJ) finds that lower. Those states were tested for stability only in that functional, from which the others start. The d⁰ molecules of Cr, Ru and Os were tested too, unless a doubt says otherwise, but are taken as open shells only where all four functionals prefer that by 8 kJ/mol or more, since exact exchange favours it. Other singlet molecules are restricted and untested. r²SCAN has no exact exchange, and usually puts barriers too low. Spin–orbit coupling is left out, but for the levels of free O, OH and halogen atoms, which are from separate first-order PBE0 runs in our DFT code.", "thermal_terms": "Ideal gases at 1 bar, of rigid rotors with unscaled harmonic vibrations, each in one conformer. The entropy of modes under about 100 cm⁻¹ is damped by Grimme's formula. All the methods share these terms.", "rates": "Transition-state theory from the free reactants over each saddle, with Eckart's tunnelling. That is in series with their meeting, as hard spheres 5 Å across, and with the products' parting, by detailed balance with such a meeting (or for a single product, with its falling apart at kT/h). They're forward rates, in the limit of high pressure, with any complex in a steady state. An error of 10 kJ/mol changes one eightfold at 300 °C. The shared entropies' error can be tenfold too, and isn't in the spread."}, "known_errors": ["Against measurements on small molecules, ωB97M-V missed three of our five marks. Its reaction enthalpies are off by 7 kJ/mol on average (8%) in 27 cases with no transition metal, which passed, and by 20 (24%) in 14 with one, which missed. Its 16 rates of abstraction are off threefold on average, which passed. Its 12 other rates are off twentyfold, and their changes between like cases by 106%, which missed. The worst are its only two of transition metals: Ti(NMe2)4 with NH3 is ten million times too slow, for no known reason, and Fe(CO)4 with H2, which changes spin, 20,000 times too fast. Its 20 activation energies are off by 7 kJ/mol (42%), which missed. In that order CCSD(T), which lacks that Ti case, is off by 6%, 16%, elevenfold, eightfold and 21%. Four more cases have no calculated rate. Nearly all the rates are of silanes and germanes, and none is of Mo, W, Ru, Rh or Ir, nor of an exchange between centres, a silylation, an addition to an oxo or a transfer of O.", "In 47 random cases with a rate, most of them small, a separate search from other random starts gave one over ten times higher in 1 (2%), by 300,000 times, and over ten times lower in 2.", "DFT refines only the potential's lowest saddle for a stage, unless that fails. ", "No site's model was checked against a measurement on a surface. So a small difference between two sites may be chance."], "molecules": {"MoH2Cp2": {"spin": "singlet", "reacting_bonds": ["Mo–H 1.67 Å, order 0.84"], "charges_e": ["Mo +0.35"], "dipole_D": 1.38, "symmetry_number": 2}, "Si(OH)(NH2)3": {"spin": "singlet", "reacting_bonds": ["H–O 0.96 Å, order 0.94"], "dipole_D": 1.44, "symmetry_number": 1}, "MoH(OSi(NH2)3)Cp2": {"spin": "singlet", "reacting_bonds": ["Mo–O 2.05 Å, order 0.65"], "charges_e": ["Mo +0.51"], "dipole_D": 2.77, "symmetry_number": 1}, "H2": {"spin": "singlet", "reacting_bonds": ["H–H 0.76 Å, order 1.00"], "dipole_D": 0.0, "symmetry_number": 2}}, "reaction_enthalpy_at_298_K_kJ_mol": {"ωB97M-V": 20.7, "PW6B95-D3(BJ)": 14.5, "PBE0-D3(BJ)": 27.4, "r²SCAN-D4": 10.6, "range": "16.8 kJ/mol, 92% of their mean size", "signs": "agree"}, "of_which_zero_point_kJ_mol": -16.7, "reaction_entropy_at_298_K_J_mol_K": -66.7, "ωB97M-V_reaction_free_energy_at_1_bar_kJ_mol": {"100 °C": 46.4, "200 °C": 53.9, "300 °C": 61.3, "400 °C": 68.6}, "paths": [{"whole_spin": "singlet", "tries": 200, "path": "The lowest found. A lower one may exist.", "stages": [{"saddle_between": "the reactants' complex and the products' complex, by descents on the potential, whose saddle is like this one", "imaginary_mode_cm-1": "654i", "enthalpy_over_the_free_reactants_at_298_K_kJ_mol": {"ωB97M-V": 194.2, "PW6B95-D3(BJ)": 187.2, "PBE0-D3(BJ)": 195.0, "r²SCAN-D4": 183.4, "range": "11.6 kJ/mol, 6% of their mean size", "signs": "agree"}, "of_which_zero_point_kJ_mol": -9.2, "entropy_at_298_K_J_mol_K": -177.9, "parting": ["Mo–H 2.31 Å, order 0.25", "H–O 1.69 Å, order 0.03"], "forming": ["Mo–O 2.72 Å, order 0.20", "H–H 0.80 Å, order 0.76"], "other_bonds_between_the_two": ["Mo–H 2.35 Å, order 0.19"], "charge_on_the_first_reactants_atoms_e": 0.51, "structure_Å": "Mo 0.00 0.00 0.00; C -0.97 -1.93 0.73; H -1.75 -1.96 1.48; C 0.44 -1.94 0.97; H 0.92 -2.04 1.94; C 1.08 -1.92 -0.31; H 2.15 -1.98 -0.48; C 0.08 -1.88 -1.33; H 0.22 -1.77 -2.41; C -1.17 -1.90 -0.68; H -2.12 -1.76 -1.19; C 2.08 0.75 -0.27; H 2.93 0.10 -0.50; C 1.62 1.10 1.04; H 2.05 0.79 1.99; C 0.55 2.04 0.86; H -0.01 2.53 1.66; C 0.37 2.24 -0.53; H -0.44 2.80 -0.99; C 1.29 1.45 -1.25; H 1.34 1.39 -2.33; H -2.15 0.81 0.23; H -0.72 0.23 1.46; N -2.78 0.38 -4.55; H -2.83 0.52 -5.55; H -3.61 0.73 -4.09; Si -1.28 0.62 -3.70; N -0.36 2.06 -4.12; H -0.18 2.23 -5.10; H -0.70 2.92 -3.71; N -0.24 -0.62 -4.37; H -0.67 -1.34 -4.93; H 0.66 -0.36 -4.75; O -1.55 0.62 -2.15; H -2.13 0.81 -0.57"}], "lowest_complexes_found": [{"what": "the reactants' complex", "enthalpy_over_the_free_reactants_at_298_K_kJ_mol": {"ωB97M-V": -36.9, "PW6B95-D3(BJ)": -35.6, "PBE0-D3(BJ)": -38.4, "r²SCAN-D4": -36.3, "range": "2.8 kJ/mol, 8% of their mean size", "signs": "agree"}, "entropy_at_298_K_J_mol_K": -170.2, "parting": ["Mo–H 1.68 Å, order 0.82", "H–O 0.97 Å, order 0.87"], "forming": ["Mo–O 3.67 Å, order 0.00", "H–H 1.83 Å, order 0.05"], "charge_on_the_first_reactants_atoms_e": 0.06}]}], "rates": {"°C": [100, 200, 300, 400], "log10_rate_constant_cm3_per_molecule_and_s": {"ωB97M-V": [-42.9, -37.1, -33.3, -30.7], "PW6B95-D3(BJ)": [-41.9, -36.4, -32.7, -30.1], "PBE0-D3(BJ)": [-43.0, -37.2, -33.4, -30.7], "r²SCAN-D4": [-41.4, -35.9, -32.4, -29.8], "range": [1.6, 1.3, 1.0, 0.9]}, "ωB97M-V_log10_chance_per_collision": [-33.3, -27.6, -23.9, -21.2], "ωB97M-V_limited_at_300_°C_by": "a saddle", "ωB97M-V_tunnelling_factor_at_the_highest_saddle": [1.3, 1.2, 1.1, 1.1]}, "run_times": ["search over shapes, conformers and spins, with the learned potential OrbMol-v2, 3 runs (2 to 23 atoms): 12 to 127 s each on 4 vCPUs (Intel Xeon).", "ωB97X-D3(BJ) relaxations and vibrations, and single points in four functionals, in PySCF, 2 runs (12 to 23 atoms): 212 to 2,501 s each on 8 vCPUs (AMD EPYC).", "search over shapes, conformers and spins, with the learned potential OrbMol-v2 (33 atoms): 322 s on 16 vCPUs (Intel Xeon).", "ωB97X-D3(BJ) relaxations and vibrations, and single points in four functionals, in PySCF (33 atoms): 6,705 s on 32 vCPUs (AMD EPYC).", "ωB97X-D3(BJ) relaxations and vibrations, and single points in four functionals, in PySCF (2 atoms): 8 s on 4 vCPUs (AMD EPYC).", "search for a reaction's path, with the learned potential OrbMol-v2, 2 runs (35 atoms): 2,515 to 4,448 s each on 16 vCPUs (AMD EPYC).", "ωB97X-D3(BJ) saddle search and vibrations, and single points in four functionals, in PySCF (35 atoms): 4,208 s on 32 vCPUs (AMD EPYC).", "ωB97X-D3(BJ) relaxation of a complex, its vibrations, and single points in four functionals, in PySCF (35 atoms): 4,339 s on 32 vCPUs (AMD EPYC)."]}